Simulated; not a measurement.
{"formula": "PtBiAs", "space_group": "P2_13", "property": "plasma frequency and Fermi velocity", "method": {"name": "r²SCAN", "program": "The DFT code and BoltzTraP2 26.3.1", "known_error": "In our tests on 28 metals, its plasma frequencies missed the measured ones by 13% in the median and were mostly too high, most of all in the magnets Fe and FeSn, at 1.7 and 2.6 times the measured."}, "notes": ["BoltzTraP2 interpolated the bands from 352 irreducible k-points. The sums over the Fermi surface are at 300 K, without spin–orbit coupling. The plasma frequency is Drude's, unscreened. All electrons are taken to have one mean free path λ, which isn't calculated. Correlations that make electrons heavier are left out."], "structure": {"cell": {"a": 6.392}, "sites": [["Pt", "4a", 0.2696, 0.2696, 0.2696], ["Bi", "4a", 0.6259, 0.6259, 0.6259], ["As", "4a", 0.8724, 0.8724, 0.8724]], "relaxed_in": "r²SCAN", "starting_structure": "a guess, made by putting other elements into another crystal's structure, and relaxing or resizing it with learned potentials"}, "values": {"plasma_frequency_eV": 2.1, "rms_fermi_velocity_1e5_m_per_s": 5.79, "resistivity_times_mean_free_path_1e-16_ohm_m2": 69.7}, "ground_state": {"method": "r²SCAN", "program": "dft", "energy_above_hull_meV_per_atom": 56, "magnetic_order": "none"}, "notes_on_the_results": {"notes": ["On their own k-mesh, these sums have 0.11 states per eV and atom at the Fermi level."]}, "run_times": {"this_property": ["r²SCAN single point with band energies (12 atoms, 250 k-points, bands at 22 k-points): 43 s on 4 vCPUs (Intel Xeon).", "r²SCAN single point with band energies, 6 runs (12 atoms, 250 k-points): from 18 s (bands at 121 k-points) to 85 s (bands at 320 k-points) on 16 vCPUs, summing to 5.0 min.", "BoltzTraP2, band interpolation and Boltzmann transport, 4 runs (12 atoms, 6 bands): from 3 s (60 irreducible k-points) to 4 s (352 irreducible k-points) on 4 vCPUs (Intel Xeon), summing to 15 s.", "Together these used 84 vCPU-minutes."]}}